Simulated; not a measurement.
{"material": "R-3 MgTiO₃(10-14) on Pnma GdGaO₃(100)", "family": "junctions of semiconductors and insulators", "design": {"substrate": "GdGaO3", "film": "MgTiO3", "fit": 1}, "method": "One abrupt interface between two stoichiometric slabs in vacuum, at 0 K, with the film strained to the substrate. Indices are on the axes of each space group's standard setting. Each crystal was relaxed beforehand in r²SCAN+rVV10 in VASP. The learned potential PET-MAD ranked its faces and endings, and with D3 chose the arrangement, and but for magnetic metals and some other magnets set the film's thinning and inner displacements and each slab's far face, which DFT holds as they are. r²SCAN+rVV10 in our DFT code (PAW, 480 eV, dipole correction) relaxed up to 6 Å on each side of the interface, and the same atoms of each slab alone, for up to three pairs of endings. The values are those of the pair with the highest work of separation less the cost of its two cuts, which is the potential's less what the bare slabs gain in DFT. Band edges are those of the unstrained bulk crystals in HSE06, plus any spin–orbit shift from r²SCAN in VASP, lined up by the atoms' potentials in each slab's middle, and followed to the interface along any field there.", "check_against_measurements": {"summary": "The valence offsets were compared with published measurements on 103 pairs, whatever face was measured, and the conduction offsets on 40, many of them derived from measured gaps. They were 0.91 and 0.93 eV off (root mean square). Half of the valence offsets were within 0.38 eV, but 19 missed by over 1 eV, and the worst by 3.9 eV. Sorted afterwards, those with a face that is said to be made neutral by a partly filled plane, or with a warning of a field, did no better than predicting no change, and those with a gap of over 6 eV were about 1.2 eV off. The work and the dipole are unchecked. About a fifth of the library was added after this comparison: most of its magnets, ordered alloys and semimetals, every crystal of over 24 atoms, and those with Pr, Nd or a noble gas.", "properties": {"valence offset": {"bar": "missed, with a mean error in a change of 0.92 eV, against a bar of 0.35 and 1.76 for predicting no change", "least_change_taken_as_resolved": "0.95 eV"}, "conduction offset": {"bar": "missed, with a mean error in a change of 0.70 eV, against a bar of 0.35 and 1.42 for predicting no change", "least_change_taken_as_resolved": "0.95 eV"}}}, "known_limit": "Where our DFT code holds a lanthanide's 4f shell in the core, it uses pslibrary's PAW files with an added f projector. That projector was set by agreement with VASP, so a repeat in VASP isn't wholly independent. Our DFT code often warns that a k-mesh, which is shifted off Γ, lacks the crystal's symmetry. For 107 bulk crystals with that warning, the HSE06 gaps were within 0.1 eV of VASP's. Its effect on the slabs is untested.", "warnings": ["The 4f electrons of Gd are held in the core, as for a trivalent atom, by pslibrary's PAW files with an added f projector that was set by agreement with VASP.", "Nothing tests how far the two crystals would react in time, or whether this interface could be grown. Other faces, endings or oxygen contents can give very different values."], "caution": "Some of these results are doubtful; see the notes after them.", "substrate": {"formula": "GdGaO3", "space_group": "Pnma", "lattice_lengths_A": [5.528, 7.578, 5.285], "face": "(100)", "cells_in_the_ending": 1, "outer_planes_before_relaxing": "O₂, GdO at 0.8 Å, Ga₂O at 1.2 Å, Gd at 1.5 Å", "on_the_relaxed_bare_face": "each element's outermost atom lies at a depth of 0.0 Å for O, 0.6 Å for Gd and 1.0 Å for Ga", "hse06_gap_eV": 5.82, "r2scan_rvv10_gap_without_spin_orbit_coupling_eV": 4.77, "spin_orbit_coupling_included": true, "bare_ionisation_energy_eV": 7.8, "bare_electron_affinity_eV": 1.98}, "film": {"formula": "MgTiO3", "space_group": "R-3", "lattice_lengths_A": [5.045, 5.045, 13.805], "face": "(10-14)", "cells_in_the_ending": 1, "outer_planes_before_relaxing": "O, O₂ at 0.7 Å, MgTi at 1.1 Å, MgTi at 1.5 Å (the cut goes through a plane of O₂, and leaves it partly filled, with O)", "on_the_relaxed_bare_face": "each element's outermost atom lies at a depth of 0.0 Å for O, 1.0 Å for Ti and 1.1 Å for Mg", "note": "The lattice lengths are the unstrained crystal's, and the bare levels the strained film's.", "hse06_gap_eV": 5.27, "r2scan_rvv10_gap_without_spin_orbit_coupling_eV": 4.02, "spin_orbit_coupling_included": false, "bare_ionisation_energy_eV": 8.37, "bare_electron_affinity_eV": 3.1}, "fit": "1 cell of MgTiO₃(10-14) on 1 of GdGaO₃(100), with [1-210] along [001], in 40.1 Å² and 140 atoms; the film is strained by +4.8% and +2.1% in the plane and −2.1% along its normal", "values": {"valence_offset_eV": -0.14, "conduction_offset_eV": -0.7, "work_of_separation_J_per_m2": 2.17, "shortest_distance_across_A": 1.97, "interface_dipole_eV": 0.43, "alignment": "between types I and II, as the two valence edges are nearly level"}, "standard_errors": {}, "definitions": {"valence_offset_eV": "The film's valence edge less the substrate's.", "conduction_offset_eV": "The film's conduction edge less the substrate's.", "work_of_separation_J_per_m2": "The energy to part the interface into two relaxed slabs, with the film still strained.", "shortest_distance_across_A": "The shortest distance between an atom of the substrate and one of the film.", "interface_dipole_eV": "How far joining raises the film's levels against the substrate's, from where a common vacuum level puts them."}, "search": ["the learned potential PET-MAD, with D3's dispersion, relaxed 32 placings, and has a work of separation of 2.24 J/m² for this one", "GdGaO₃ ends, before relaxing and in one cell of its face, in O₂, GdO at 0.8 Å, Ga₂O at 1.2 Å, Gd at 1.5 Å", "MgTiO₃ ends, before relaxing and in one cell of its face, in O, O₂ at 0.7 Å, MgTi at 1.1 Å, MgTi at 1.5 Å (the cut goes through a plane of O₂, and leaves it partly filled, with O)", "the potential has no spin, and was given Y in place of Gd"], "other_endings": [], "bonding": "shortest distance across 1.97 Å (Ti–O, the film's atom first); contacts within 1.17 times their covalent radii and 0.7 Å of both atoms' shortest: Ti–O 2.5 per nm² at 1.97 Å, Mg–O 5.0 per nm² at 2.00–2.09 Å, O–Ga 5.0 per nm² at 2.05–2.13 Å, O–Gd 7.5 per nm² at 2.29–2.61 Å", "structure": {"cell_A": [[5.285, 0.0, 0.0], [0.0, 7.578, 0.0], [0.0, 0.0, 50.4]], "symbols": "O O Gd O Ga Ga O Gd O O O O Gd O Ga Ga O Gd O O O O Gd O Ga Ga O Gd O O O O Gd O Ga Ga O Gd O O O O Gd O Ga Ga O Gd O O O O Gd O Ga Ga O Gd O O O O Gd O Ga Ga O Gd O O O O O Mg Ti Ti Mg O O O O O O Mg Ti Ti Mg O O O O O O Mg Ti Ti Mg O O O O O O Mg Ti Ti Mg O O O O O O Mg Ti Ti Mg O O O O O O Mg Ti Ti Mg O O O O O O Mg Ti Ti Mg O O O", "substrate_atoms": 70, "positions_from_the_learned_potential_A": [[3.55, 3.64, 6.66], [3.55, 0.15, 6.66], [2.8, 5.69, 7.29], [0.56, 1.9, 7.27], [5.17, 0.13, 7.62], [5.17, 3.66, 7.62], [4.97, 5.68, 7.62], [2.69, 1.9, 7.75], [1.57, 4.18, 8.59], [1.57, 7.18, 8.59], [4.28, 3.39, 9.29], [4.28, 0.39, 9.29], [0.15, 5.68, 9.9], [2.08, 1.9, 10.06], [2.63, 0.02, 10.26], [2.63, 3.77, 10.26], [3.18, 5.68, 10.39], [5.2, 1.89, 10.67], [1.07, 4.2, 11.39], [1.07, 7.16, 11.39], [3.69, 3.4, 11.93], [3.69, 0.39, 11.93], [2.55, 5.68, 12.69], [0.53, 1.89, 12.87], [0.0, 0.0, 13.04], [0.0, 3.79, 13.04], [4.76, 5.68, 13.2], [2.73, 1.89, 13.38], [1.6, 4.18, 14.14], [1.6, 7.19, 14.14], [4.24, 3.4, 14.69], [4.24, 0.39, 14.69], [0.09, 5.68, 15.45], [2.12, 1.89, 15.63], [2.64, 0.0, 15.8], [2.64, 3.79, 15.8], [3.17, 5.68, 15.97], [5.2, 1.89, 16.15], [1.05, 4.18, 16.9], [1.05, 7.19, 16.9], [3.69, 3.4, 17.46], [3.69, 0.39, 17.46], [2.55, 5.68, 18.22], [0.53, 1.89, 18.4], [0.0, 0.0, 18.56], [0.0, 3.79, 18.56], [4.76, 5.68, 18.73], [2.73, 1.89, 18.91], [1.6, 4.18, 19.67], [1.6, 7.19, 19.67], [4.22, 3.36, 20.19], [4.23, 0.41, 20.22], [0.09, 5.7, 20.94], [2.08, 1.89, 21.16], [2.63, 7.58, 21.32], [2.64, 3.79, 21.32], [3.2, 5.69, 21.5], [5.17, 1.89, 21.69], [1.0, 4.23, 22.37], [1.03, 7.16, 22.4], [3.7, 3.36, 22.91], [3.71, 0.37, 23.0], [2.55, 5.7, 23.7], [0.49, 1.9, 23.93], [0.03, 7.56, 24.13], [5.26, 3.87, 24.04], [4.7, 5.7, 24.47], [2.66, 1.83, 24.37], [1.73, 4.03, 24.93], [1.68, 7.23, 25.07], [4.3, 1.02, 43.74], [3.42, 3.69, 43.05], [1.87, 7.54, 43.1], [2.86, 5.81, 42.62], [2.94, 1.92, 42.79], [0.22, 0.46, 42.5], [5.27, 4.08, 42.25], [1.01, 2.29, 42.2], [4.76, 6.18, 42.14], [3.79, 1.41, 41.28], [1.67, 5.04, 41.21], [0.79, 0.19, 40.44], [4.46, 4.11, 40.38], [0.09, 2.21, 40.13], [0.07, 6.08, 40.16], [2.72, 4.48, 39.74], [2.71, 0.71, 39.73], [3.61, 6.41, 39.47], [2.0, 2.78, 39.42], [1.12, 5.47, 38.71], [4.29, 1.6, 38.53], [3.4, 4.27, 37.79], [1.8, 0.67, 37.79], [2.69, 6.36, 37.48], [2.68, 2.57, 37.47], [0.06, 1.01, 37.09], [0.05, 4.8, 37.08], [0.94, 2.92, 36.77], [4.62, 6.89, 36.78], [3.74, 1.98, 36.03], [1.65, 5.68, 35.88], [0.76, 0.77, 35.14], [4.44, 4.75, 35.14], [0.05, 2.86, 34.83], [0.04, 6.65, 34.82], [2.7, 5.09, 34.44], [2.69, 1.3, 34.43], [3.58, 6.99, 34.12], [1.98, 3.39, 34.13], [1.09, 6.06, 33.38], [4.29, 2.18, 33.22], [3.4, 4.85, 32.48], [1.8, 1.25, 32.49], [2.69, 6.94, 32.18], [2.68, 3.15, 32.16], [0.06, 1.59, 31.79], [0.05, 5.38, 31.77], [0.94, 3.49, 31.47], [4.62, 7.47, 31.47], [3.76, 2.55, 30.78], [1.63, 6.28, 30.53], [0.76, 1.37, 29.81], [4.45, 5.32, 29.81], [0.08, 3.48, 29.46], [0.01, 7.26, 29.49], [2.73, 5.66, 29.15], [2.68, 1.86, 29.22], [3.53, 7.56, 28.82], [2.1, 3.92, 28.93], [0.94, 6.79, 28.0], [4.19, 2.49, 28.07], [3.16, 5.52, 27.13], [1.77, 1.9, 26.8], [2.52, 7.51, 26.87], [2.28, 3.85, 26.82], [5.1, 2.2, 26.61], [5.07, 5.94, 26.5], [0.53, 4.17, 27.06], [4.34, 0.53, 25.91], [4.01, 3.23, 25.53]], "relaxed_positions_A": [[3.55, 3.64, 6.66], [3.55, 0.15, 6.66], [2.8, 5.69, 7.29], [0.56, 1.9, 7.27], [5.17, 0.13, 7.62], [5.17, 3.66, 7.62], [4.97, 5.68, 7.62], [2.69, 1.9, 7.75], [1.57, 4.18, 8.59], [1.57, 7.18, 8.59], [4.28, 3.39, 9.29], [4.28, 0.39, 9.29], [0.15, 5.68, 9.9], [2.08, 1.9, 10.06], [2.63, 0.02, 10.26], [2.63, 3.77, 10.26], [3.18, 5.68, 10.39], [5.2, 1.89, 10.67], [1.07, 4.2, 11.39], [1.07, 7.16, 11.39], [3.69, 3.4, 11.93], [3.69, 0.39, 11.93], [2.55, 5.68, 12.69], [0.53, 1.89, 12.87], [0.0, 0.0, 13.04], [0.0, 3.79, 13.04], [4.76, 5.68, 13.2], [2.73, 1.89, 13.38], [1.6, 4.18, 14.14], [1.6, 7.19, 14.14], [4.24, 3.4, 14.69], [4.24, 0.39, 14.69], [0.09, 5.68, 15.45], [2.12, 1.89, 15.63], [2.64, 0.0, 15.8], [2.64, 3.79, 15.8], [3.17, 5.68, 15.97], [5.2, 1.89, 16.15], [1.05, 4.18, 16.9], [1.05, 7.19, 16.9], [3.69, 3.4, 17.46], [3.69, 0.39, 17.46], [2.55, 5.68, 18.22], [0.53, 1.89, 18.4], [0.0, 0.0, 18.56], [0.0, 3.79, 18.56], [4.76, 5.68, 18.73], [2.73, 1.89, 18.91], [1.6, 4.18, 19.67], [1.6, 7.19, 19.67], [4.23, 3.39, 20.21], [4.23, 0.39, 20.23], [0.09, 5.7, 20.96], [2.12, 1.89, 21.2], [2.64, 7.57, 21.33], [2.64, 3.79, 21.32], [3.17, 5.69, 21.49], [5.18, 1.9, 21.7], [1.01, 4.2, 22.41], [1.04, 7.19, 22.43], [3.71, 3.4, 22.94], [3.73, 0.34, 23.01], [2.55, 5.69, 23.73], [0.45, 1.9, 23.99], [0.03, 7.55, 24.15], [5.25, 3.87, 24.08], [4.73, 5.7, 24.49], [2.67, 1.83, 24.39], [1.7, 4.01, 24.98], [1.67, 7.24, 25.12], [4.34, 1.02, 43.79], [3.46, 3.69, 43.1], [1.9, 7.54, 43.15], [2.9, 5.81, 42.67], [2.97, 1.92, 42.84], [0.26, 0.45, 42.55], [5.31, 4.08, 42.3], [1.05, 2.29, 42.25], [4.8, 6.18, 42.19], [3.83, 1.41, 41.33], [1.7, 5.04, 41.26], [0.83, 0.18, 40.49], [4.49, 4.11, 40.43], [0.13, 2.21, 40.17], [0.1, 6.07, 40.21], [2.76, 4.48, 39.79], [2.74, 0.71, 39.77], [3.64, 6.41, 39.52], [2.03, 2.78, 39.47], [1.15, 5.47, 38.76], [4.32, 1.6, 38.58], [3.44, 4.27, 37.84], [1.84, 0.67, 37.84], [2.73, 6.36, 37.53], [2.71, 2.57, 37.52], [0.1, 1.01, 37.14], [0.08, 4.8, 37.13], [0.97, 2.91, 36.82], [4.66, 6.89, 36.83], [3.77, 1.98, 36.08], [1.68, 5.68, 35.92], [0.8, 0.77, 35.18], [4.48, 4.75, 35.19], [0.09, 2.86, 34.88], [0.07, 6.65, 34.87], [2.74, 5.09, 34.49], [2.72, 1.3, 34.47], [3.62, 6.99, 34.17], [2.01, 3.39, 34.18], [1.13, 6.06, 33.43], [4.32, 2.18, 33.27], [3.44, 4.85, 32.53], [1.84, 1.25, 32.54], [2.73, 6.94, 32.23], [2.71, 3.15, 32.21], [0.1, 1.59, 31.83], [0.08, 5.38, 31.82], [0.97, 3.49, 31.51], [4.66, 7.47, 31.52], [3.8, 2.55, 30.83], [1.66, 6.27, 30.56], [0.81, 1.37, 29.87], [4.49, 5.31, 29.85], [0.13, 3.48, 29.49], [0.04, 7.26, 29.54], [2.78, 5.65, 29.2], [2.73, 1.85, 29.28], [3.54, 7.54, 28.88], [2.15, 3.9, 28.96], [0.92, 6.82, 28.02], [4.25, 2.44, 28.13], [3.16, 5.53, 27.18], [1.78, 1.91, 26.84], [2.51, 7.51, 26.92], [2.26, 3.86, 26.86], [5.1, 2.18, 26.64], [5.06, 5.96, 26.54], [0.53, 4.2, 27.12], [4.32, 0.53, 25.94], [4.01, 3.25, 25.59]], "largest_force_eV_per_A": 0.071}, "notes_on_the_results": {"warnings": ["In the slab of MgTiO₃, the elements' potentials have shifted from the bulk's by amounts that differ by 0.27 eV, and their mean places its edges.", "MgTiO₃'s bare levels, and so the dipole, are those of its partly filled plane, and may be far from a real surface's. So may the line-up, where the crystals hardly bond."]}, "run_times": ["structure search with the learned potential PET-MAD and D3 (140 atoms): 334 s on 16 vCPUs (AMD EPYC).", "r²SCAN+rVV10 potentials and edges of a bulk crystal in our DFT code (20 atoms): 6 s on 16 vCPUs (AMD EPYC).", "HSE06 band edges of a bulk crystal in our DFT code (20 atoms): 21 s on 60 vCPUs (AMD EPYC).", "r²SCAN+rVV10 potentials and edges of a bulk crystal in our DFT code (10 atoms): 5 s on 16 vCPUs (AMD EPYC).", "HSE06 band edges of a bulk crystal in our DFT code (10 atoms): 7 s on 16 vCPUs (AMD EPYC).", "r²SCAN+rVV10 relaxation of a slab in our DFT code, 2 runs (70 to 140 atoms): 172 to 1,076 s each on 16 vCPUs (AMD EPYC).", "r²SCAN+rVV10 single point of a slab in our DFT code, 2 runs (70 to 140 atoms): 70 to 1,271 s each on 16 vCPUs (AMD EPYC, Intel Xeon).", "r²SCAN+rVV10 relaxation of a slab in our DFT code (70 atoms): 62 s on 16 vCPUs (AMD EPYC).", "r²SCAN+rVV10 single point of a slab in our DFT code (70 atoms): 38 s on 16 vCPUs (AMD EPYC)."]}